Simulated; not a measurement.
{"series": "Adsorption of H2S on α-Al₂O₃(1-102)", "what_changes": "how the surface is ended", "about": "These values are gathered from the members' own records, and the series may have further members that aren't given here. A pair of members is compared in the methods that have both. The methods disagree on it if two put it in opposite orders, each by more than any stated margin, and it's otherwise too close to tell if one is within that margin. Signs are counted likewise. A percentage is null where the mean size is within the margin. Agreement between methods doesn't show that they're right.", "quantities": [{"quantity": "adsorption energy, in eV", "methods_and_checks": ["Plane-wave PAW DFT, with one adsorbate in a periodic slab's cell. A learned potential proposed the poses, r²SCAN+rVV10 relaxed the best, and the other functionals took its lowest structure, which they relaxed again on metals and left as it was elsewhere, so another form may be lower in them. Each value is for the lowest structure found in which the adsorbate stays whole, counted from the clean slab and the free adsorbate, and is negative for binding. A member that reacted in every start, or in effect in its lowest structure, is missing. Reactions weren't searched for and no barrier was calculated, so a member with no remark on a lower product may be only metastable too. Members can also differ in their cell, as each one's coverage shows, and unlike surfaces in their slab's thickness and in how fully they're ended."], "members": [{"member": "bare α-Al₂O₃(1-102)", "note": "0.8 per nm²; S bonded to the surface's Al at 2.49 Å; the search also met a lower product of a reaction, at -1.40 eV in r²SCAN+rVV10; its class is unchecked against measurements", "r²SCAN+rVV10": -0.83, "rev-vdW-DF2": -0.76, "RPBE-D3": -0.75, "HSE06-D3": -0.89, "ωB97M-V": -0.81}, {"member": "fluorinated α-Al₂O₃(1-102), with 8.2 terminal F and 8.2 bridging F per nm²", "note": "0.8 per nm²; S bonded to the surface's Al at 2.39 Å, hydrogen-bonded, with 2 Al–O and 1 Al–F bonds of the slab opened; counted from a metastable form of the clean slab; its class is unchecked against measurements", "r²SCAN+rVV10": -1.22, "rev-vdW-DF2": -1.11, "RPBE-D3": -1.07, "HSE06-D3": -1.19, "ωB97M-V": -1.15}, {"member": "hydroxylated α-Al₂O₃(1-102), with 4.1 terminal OH and 4.1 bridging OH per nm²", "note": "0.8 per nm²; S bonded to the surface's Al at 2.44 Å, hydrogen-bonded; counted from a metastable form of the clean slab; the search also met a lower product of a reaction, at -1.61 eV in r²SCAN+rVV10; its class is unchecked against measurements", "r²SCAN+rVV10": -0.99, "rev-vdW-DF2": -0.84, "RPBE-D3": -0.84, "HSE06-D3": -1.05, "ωB97M-V": -0.87}], "agreement": {"margin": 0.05, "all methods": {"on_each_member's_sign": {"agree": 3, "disagree": 0}, "on_each_pair's_order": {"agree": 3, "disagree": 0}}, "rev-vdW-DF2 against r²SCAN+rVV10": {"on_each_member's_sign": {"agree": 3, "disagree": 0}, "on_each_pair's_order": {"agree": 3, "disagree": 0}, "mean_difference": 0.11, "mean_absolute_difference_as_percent_of_the_mean_size": 10.9, "mean_absolute_difference_in_changes_between_members_as_percent_of_their_mean_size": 20.5}, "RPBE-D3 against r²SCAN+rVV10": {"on_each_member's_sign": {"agree": 3, "disagree": 0}, "on_each_pair's_order": {"agree": 3, "disagree": 0}, "mean_difference": 0.127, "mean_absolute_difference_as_percent_of_the_mean_size": 12.5, "mean_absolute_difference_in_changes_between_members_as_percent_of_their_mean_size": 17.9}, "HSE06-D3 against r²SCAN+rVV10": {"on_each_member's_sign": {"agree": 3, "disagree": 0}, "on_each_pair's_order": {"agree": 3, "disagree": 0}, "mean_difference": -0.03, "mean_absolute_difference_as_percent_of_the_mean_size": 4.9, "mean_absolute_difference_in_changes_between_members_as_percent_of_their_mean_size": 23.1}, "ωB97M-V against r²SCAN+rVV10": {"on_each_member's_sign": {"agree": 3, "disagree": 0}, "on_each_pair's_order": {"agree": 3, "disagree": 0}, "mean_difference": 0.07, "mean_absolute_difference_as_percent_of_the_mean_size": 6.9, "mean_absolute_difference_in_changes_between_members_as_percent_of_their_mean_size": 25.6}}}]}